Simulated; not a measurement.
{"series": "Selective deposition: each precursor on a layer of imidazole on bare TiN(100)", "what_changes": "the precursor", "about": "These values are gathered from the members' own records, and the series may have further members that aren't given here. A pair of members is compared in the methods that have both. The methods disagree on it if two put it in opposite orders, each by more than any stated margin, and it's otherwise too close to tell if one is within that margin. Signs are counted likewise. A percentage is null where the mean size is within the margin. Agreement between methods doesn't show that they're right.", "quantities": [{"quantity": "the energy of the fastest reaction's top on the full layer, from the reactants, in eV"}, {"quantity": "the whole precursor's adsorption energy on the layer with one molecule missing, in eV", "methods_and_checks": ["Plane-wave PAW DFT on slabs in the DFT code. Learned potentials proposed the structures, r²SCAN+rVV10 converged them, and any other method is a single point on those. Energies have no zero-point terms. Each member has the fastest of its searched reactions, by transition-state theory at 250 °C and 10 Pa, so the sort can change along the series. A product can fall back until its by-product leaves, or until a further step uses it up, which is assumed to take a second. An H atom that splits off an arriving molecule on a metal is assumed not to return. The layer is one packing in a small periodic cell, on an ideal slab, and a missing molecule repeats in every cell. A real layer has a range of gaps, and boundaries and dirt, and can spread aside to make room. A co-reactant can also change it, as by hydrolysing a silane's remaining ligands. So these numbers don't say whether a real film grows. No barrier in a layer has been checked against a measurement. Forty cases on layers were searched again, from another seed and with twice the effort. In r²SCAN+rVV10, 76 bound states moved by 0.06 eV on average (5% of the binding), and three were lower by 0.2 to 0.9 eV. 126 reactions' tops moved by 0.15 eV (13% of their mean distance from the gas's level): 12 were lower by 0.2 to 1.3 eV, and 14 higher by 0.2 to 1.0. So the fastest rate at 250 °C moved over a hundredfold on 17 of 75 faces. Both searches share their potentials and their rules for sites, and can miss the same path. These are calculated steps on ideal slabs, and no forecast of whether or where a film grows, even where the methods agree. A rule that we built on such steps called 22 of 50 published cases of selective deposition rightly (44%), where always saying “no selectivity” gets 25."], "members": [{"member": "MoCl₅ [molybdenum pentachloride]", "r²SCAN+rVV10": -4.78, "rev-vdW-DF2": -4.08, "optB88-vdW": -4.33}, {"member": "Ru(EtCp)₂ [bis(ethylcyclopentadienyl)ruthenium]", "r²SCAN+rVV10": -1.4, "rev-vdW-DF2": -1.19, "optB88-vdW": -1.6}]}, {"quantity": "the energy of the fastest reaction's top on the layer with one molecule missing, from the reactants, in eV"}]}